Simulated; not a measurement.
{"material": "Fm-3m ZrN(100) on P6₃mc ZnO(10-10)", "family": "metals on semiconductors and insulators", "design": {"substrate": "ZnO", "film": "ZrN", "fit": 1}, "method": "One abrupt interface between two stoichiometric slabs in vacuum, at 0 K, with the film strained to the substrate. Indices are on the axes of each space group's standard setting. Each crystal was relaxed beforehand in r²SCAN+rVV10 in VASP. The learned potential PET-MAD ranked its faces and endings, and with D3 chose the arrangement, and but for magnetic metals and some other magnets set the film's thinning and inner displacements and each slab's far face, which DFT holds as they are. r²SCAN+rVV10 in our DFT code (PAW, 480 eV, dipole correction) relaxed up to 6 Å on each side of the interface, and the same atoms of each slab alone, for up to three pairs of endings. The values are those of the pair with the highest work of separation less the cost of its two cuts, which is the potential's less what the bare slabs gain in DFT. Band edges are those of the unstrained bulk crystals in HSE06, plus any spin–orbit shift from r²SCAN in VASP, lined up by the atoms' potentials in each slab's middle, and followed to the interface along any field there.", "check_against_measurements": {"summary": "The barriers were compared with published measurements on 249 pairs, whatever face was measured and with a pair's two barriers related by its measured gap, and were 0.45 eV off for electrons and 0.53 for holes (root mean square), with the largest misses on wide gaps. Their differences between two substrates under one metal beat predicting none, though for electrons only narrowly without the gaps of over 5 eV, but those between two metals on one substrate didn't: they were 0.44 eV off against 0.38, though 70% of those measured at 0.2 eV or more had the right sign. The works were compared with those of 62 pairs, mostly from liquid drops on ceramics or glass and then raised by 28% (the median by which the solid metals' calculated surface energies exceed their liquids' measured surface tensions), and were 0.76 J/m² too high on average, most of all on nitrides, SiC and diamond, and their differences were worse than predicting none (1.04 against 0.54 J/m²). The dipole is unchecked. Where two metals' barriers were calculated to differ by 0.65 eV or more, the measured difference was typically a third of that, so a ranking of metals is the calculation's, and may not hold in real contacts. The 25 electron barriers that were calculated at 0.6 eV or less, with 1.5 eV or more for holes, were 0.5 eV too low on average. About a fifth of the library was added after this comparison: most of its magnets, ordered alloys and semimetals, every crystal of over 24 atoms, and those with Pr, Nd or a noble gas. Eleven electron barriers with those metals, seven of them Cr's, were then 0.77 eV off, or 0.43 without Cr on BN, which was 2.2 eV too low. Three more were stopped unfinished.", "properties": {"electron barrier": {"bar": "missed, with an error in a change of substrate of 0.63 eV, against a bar of 0.40 and 1.31 for predicting no change", "least_change_taken_as_resolved": "0.65 eV"}, "hole barrier": {"bar": "missed, with an error in a change of substrate of 0.80 eV, against a bar of 0.40 and 1.71 for predicting no change", "least_change_taken_as_resolved": "0.8 eV"}}, "failed": {"a barrier's change between two metals on one substrate": "an error of 0.44 eV, against a bar of 0.40 and 0.38 for predicting no change", "work of separation": "an error in a change of 1.04 J/m², against a bar of 0.45 and 0.54 for predicting no change"}}, "known_limit": "Against measurements of liquid metals on crystals with a gap, this method's works of separation did worse than predicting no change. They are those of ideal, clean faces, and can be many times the measured ones, above all on diamond, SiC and nitrides.", "warnings": ["Nothing tests whether the two crystals would react, or whether this interface could be grown. Other faces, endings or oxygen contents can give very different values."], "caution": "Some of these results are doubtful; see the notes after them.", "substrate": {"formula": "ZnO", "space_group": "P6_3mc", "lattice_lengths_A": [3.232, 3.232, 5.202], "face": "(10-10)", "cells_in_the_ending": 1, "outer_planes_before_relaxing": "ZnO, ZnO at 0.9 Å, ZnO at 2.8 Å", "hse06_gap_eV": 2.52, "r2scan_rvv10_gap_without_spin_orbit_coupling_eV": 1.19, "spin_orbit_coupling_included": true, "bare_ionisation_energy_eV": 7.07, "bare_electron_affinity_eV": 4.55}, "film": {"formula": "ZrN", "space_group": "Fm-3m", "lattice_lengths_A": [4.58, 4.58, 4.58], "face": "(100)", "cells_in_the_ending": 1, "outer_planes_before_relaxing": "ZrN, ZrN at 2.3 Å", "note": "The lattice lengths are the unstrained crystal's, and the bare levels the strained film's.", "bare_work_function_eV": 2.11}, "fit": "5 cells of ZrN(100) on 3 of ZnO(10-10), with [011] along [1-210], in 50.4 Å² and 156 atoms; the film is strained by −0.2% and −3.6% in the plane and +0.8% along its normal", "values": {"electron_barrier_eV": -0.15, "hole_barrier_eV": 2.67, "work_of_separation_J_per_m2": 1.91, "shortest_distance_across_A": 2.04, "interface_dipole_eV": -2.29}, "standard_errors": {"electron_barrier_eV": 0.2, "hole_barrier_eV": 0.2, "interface_dipole_eV": 0.2}, "definitions": {"electron_barrier_eV": "The substrate's conduction edge less the Fermi level.", "hole_barrier_eV": "The Fermi level less the substrate's valence edge.", "work_of_separation_J_per_m2": "The energy to part the interface into two relaxed slabs, with the film still strained.", "shortest_distance_across_A": "The shortest distance between an atom of the substrate and one of the film.", "interface_dipole_eV": "How far joining raises the film's levels against the substrate's, from where a common vacuum level puts them.", "standard_errors": "Rough allowances for tied endings, a field in a slab, charge in r²SCAN's bands or a semimetal's gap on the k-mesh. They aren't statistical, and leave out the method's own error."}, "search": ["the learned potential PET-MAD, with D3's dispersion, relaxed 32 placings, and has a work of separation of 1.83 J/m² for this one", "ZnO ends, before relaxing and in one cell of its face, in ZnO, ZnO at 0.9 Å, ZnO at 2.8 Å", "ZrN ends, before relaxing and in one cell of its face, in ZrN, ZrN at 2.3 Å"], "other_endings": [], "bonding": "shortest distance across 2.04 Å (Zr–O, the film's atom first); contacts within 1.17 times their covalent radii and 0.7 Å of both atoms' shortest: Zr–O 5.9 per nm² at 2.04–2.15 Å, Zr–Zn 4.0 per nm² at 2.75–2.84 Å", "structure": {"cell_A": [[3.232, 0.0, 0.0], [0.0, 15.606, 0.0], [0.0, 0.0, 48.0]], "symbols": "Zn O Zn O Zn O Zn O Zn O Zn O Zn O Zn O Zn O Zn O Zn O Zn O Zn O Zn O Zn O Zn O Zn O Zn O Zn O Zn O Zn O Zn O Zn O Zn O Zn O Zn O Zn O Zn O Zn O Zn O Zn O Zn O Zn O Zn O Zn O Zn O Zn O Zn O Zn O Zn O Zn O Zn O Zn O Zn O Zn O Zn O Zn O Zn O Zr N Zr N Zr N Zr N Zr N Zr N Zr N Zr N Zr N Zr N Zr N Zr N Zr N Zr N Zr N Zr N Zr N Zr N Zr N Zr N Zr N Zr N Zr N Zr N Zr N Zr N Zr N Zr N Zr N Zr N", "substrate_atoms": 96, "positions_from_the_learned_potential_A": [[1.61, 15.43, 7.02], [1.61, 3.22, 6.69], [3.23, 2.61, 7.49], [3.23, 0.64, 7.62], [3.23, 15.6, 9.52], [3.23, 3.23, 9.45], [1.62, 2.62, 10.37], [1.61, 0.64, 10.4], [1.62, 0.0, 12.25], [1.62, 3.23, 12.25], [3.23, 2.6, 13.19], [3.23, 0.63, 13.19], [3.23, 0.0, 15.05], [3.23, 3.23, 15.05], [1.62, 2.6, 15.99], [1.62, 0.63, 15.99], [1.62, 0.0, 17.85], [1.62, 3.23, 17.85], [3.23, 2.6, 18.78], [3.23, 0.63, 18.78], [3.23, 0.0, 20.65], [3.23, 3.23, 20.65], [1.62, 2.6, 21.58], [1.62, 0.63, 21.58], [1.62, 0.02, 23.45], [1.62, 3.26, 23.4], [0.0, 2.53, 24.17], [3.23, 0.57, 24.47], [0.0, 0.15, 26.41], [0.01, 3.16, 25.97], [1.62, 2.78, 26.88], [1.62, 0.88, 27.39], [1.61, 5.03, 7.02], [1.61, 8.42, 6.69], [3.23, 7.81, 7.49], [3.23, 5.85, 7.62], [3.23, 5.19, 9.52], [3.23, 8.44, 9.45], [1.62, 7.83, 10.37], [1.61, 5.85, 10.4], [1.62, 5.2, 12.25], [1.62, 8.43, 12.25], [3.23, 7.8, 13.19], [3.23, 5.83, 13.19], [3.23, 5.2, 15.05], [3.23, 8.43, 15.05], [1.62, 7.8, 15.99], [1.62, 5.83, 15.99], [1.62, 5.2, 17.85], [1.62, 8.43, 17.85], [3.23, 7.8, 18.78], [3.23, 5.83, 18.78], [3.23, 5.2, 20.65], [3.23, 8.43, 20.65], [1.62, 7.8, 21.58], [1.62, 5.83, 21.58], [1.62, 5.23, 23.47], [1.62, 8.48, 23.42], [3.23, 7.81, 24.27], [3.23, 5.84, 24.5], [0.01, 5.16, 26.33], [3.23, 8.53, 26.06], [1.61, 7.9, 27.03], [1.62, 4.82, 27.47], [1.61, 10.23, 7.02], [1.61, 13.62, 6.69], [3.23, 13.01, 7.49], [3.23, 11.05, 7.62], [3.23, 10.4, 9.52], [3.23, 13.64, 9.45], [1.62, 13.03, 10.37], [1.61, 11.05, 10.4], [1.62, 10.41, 12.25], [1.62, 13.63, 12.25], [3.23, 13.01, 13.19], [3.23, 11.03, 13.19], [3.23, 10.41, 15.05], [3.23, 13.63, 15.05], [1.62, 13.01, 15.99], [1.62, 11.03, 15.99], [1.62, 10.41, 17.85], [1.62, 13.63, 17.85], [3.23, 13.01, 18.78], [3.23, 11.03, 18.78], [3.23, 10.41, 20.65], [3.23, 13.63, 20.65], [1.62, 13.01, 21.58], [1.62, 11.03, 21.58], [1.62, 10.45, 23.46], [1.62, 13.66, 23.46], [0.0, 13.08, 24.36], [3.23, 11.11, 24.44], [3.23, 10.44, 26.26], [0.0, 13.74, 26.29], [1.62, 12.95, 27.0], [1.62, 11.0, 27.32], [0.01, 9.14, 41.09], [1.62, 7.58, 41.31], [1.62, 10.7, 38.89], [0.01, 9.14, 38.92], [0.01, 9.14, 36.6], [1.62, 10.7, 36.6], [1.62, 10.7, 34.29], [0.01, 9.14, 34.29], [0.01, 9.16, 31.99], [1.62, 10.7, 31.92], [1.62, 10.72, 29.49], [0.01, 9.18, 29.68], [0.01, 6.02, 41.09], [1.62, 4.46, 41.31], [1.62, 7.58, 38.89], [0.01, 6.02, 38.92], [0.01, 6.02, 36.6], [1.62, 7.58, 36.6], [1.62, 7.58, 34.29], [0.01, 6.02, 34.29], [0.01, 6.0, 32.01], [1.62, 7.58, 31.97], [1.62, 7.58, 29.75], [0.01, 6.02, 29.76], [0.01, 2.9, 41.09], [1.62, 1.34, 41.31], [1.62, 4.46, 38.89], [0.01, 2.9, 38.92], [0.01, 2.9, 36.6], [1.62, 4.46, 36.6], [1.62, 4.46, 34.29], [0.01, 2.9, 34.29], [0.01, 2.89, 31.96], [1.62, 4.45, 31.92], [1.62, 4.49, 29.52], [0.01, 2.88, 29.61], [0.01, 15.38, 41.09], [1.62, 13.82, 41.31], [1.62, 1.33, 38.89], [0.01, 15.38, 38.92], [0.01, 15.38, 36.6], [1.62, 1.34, 36.6], [1.62, 1.34, 34.29], [0.01, 15.38, 34.29], [0.0, 15.41, 32.01], [1.62, 1.35, 31.91], [1.62, 1.27, 29.54], [0.01, 15.36, 29.7], [0.01, 12.26, 41.09], [1.62, 10.7, 41.31], [1.62, 13.82, 38.89], [0.01, 12.26, 38.92], [0.01, 12.26, 36.6], [1.62, 13.82, 36.6], [1.62, 13.82, 34.29], [0.01, 12.26, 34.29], [0.0, 12.24, 32.01], [1.62, 13.82, 31.99], [1.62, 13.82, 29.85], [0.01, 12.26, 29.69]], "relaxed_positions_A": [[1.61, 15.43, 7.02], [1.61, 3.22, 6.69], [3.23, 2.61, 7.49], [3.23, 0.64, 7.62], [3.23, 15.6, 9.52], [3.23, 3.23, 9.45], [1.62, 2.62, 10.37], [1.61, 0.64, 10.4], [1.62, 0.0, 12.25], [1.62, 3.23, 12.25], [3.23, 2.6, 13.19], [3.23, 0.63, 13.19], [3.23, 0.0, 15.05], [3.23, 3.23, 15.05], [1.62, 2.6, 15.99], [1.62, 0.63, 15.99], [1.62, 0.0, 17.85], [1.62, 3.23, 17.85], [3.23, 2.6, 18.78], [3.23, 0.63, 18.78], [3.23, 0.0, 20.65], [3.23, 3.23, 20.65], [1.62, 2.6, 21.58], [1.62, 0.63, 21.58], [1.62, 0.02, 23.47], [1.62, 3.29, 23.38], [0.0, 2.56, 24.18], [3.23, 0.61, 24.47], [0.0, 0.13, 26.42], [0.0, 3.23, 25.97], [1.62, 2.8, 26.86], [1.62, 0.92, 27.44], [1.61, 5.03, 7.02], [1.61, 8.42, 6.69], [3.23, 7.81, 7.49], [3.23, 5.85, 7.62], [3.23, 5.19, 9.52], [3.23, 8.44, 9.45], [1.62, 7.83, 10.37], [1.61, 5.85, 10.4], [1.62, 5.2, 12.25], [1.62, 8.43, 12.25], [3.23, 7.8, 13.19], [3.23, 5.83, 13.19], [3.23, 5.2, 15.05], [3.23, 8.43, 15.05], [1.62, 7.8, 15.99], [1.62, 5.83, 15.99], [1.62, 5.2, 17.85], [1.62, 8.43, 17.85], [3.23, 7.8, 18.78], [3.23, 5.83, 18.78], [3.23, 5.2, 20.65], [3.23, 8.43, 20.65], [1.62, 7.8, 21.58], [1.62, 5.83, 21.58], [1.62, 5.25, 23.5], [1.62, 8.48, 23.4], [3.23, 7.83, 24.29], [3.23, 5.86, 24.53], [0.0, 5.22, 26.4], [3.23, 8.59, 26.05], [1.62, 7.94, 27.01], [1.62, 4.76, 27.55], [1.61, 10.23, 7.02], [1.61, 13.62, 6.69], [3.23, 13.01, 7.49], [3.23, 11.05, 7.62], [3.23, 10.4, 9.52], [3.23, 13.64, 9.45], [1.62, 13.03, 10.37], [1.61, 11.05, 10.4], [1.62, 10.41, 12.25], [1.62, 13.63, 12.25], [3.23, 13.01, 13.19], [3.23, 11.03, 13.19], [3.23, 10.41, 15.05], [3.23, 13.63, 15.05], [1.62, 13.01, 15.99], [1.62, 11.03, 15.99], [1.62, 10.41, 17.85], [1.62, 13.63, 17.85], [3.23, 13.01, 18.78], [3.23, 11.03, 18.78], [3.23, 10.41, 20.65], [3.23, 13.63, 20.65], [1.62, 13.01, 21.58], [1.62, 11.03, 21.58], [1.62, 10.46, 23.47], [1.62, 13.67, 23.42], [-0.0, 13.1, 24.35], [3.23, 11.13, 24.42], [3.23, 10.49, 26.28], [-0.0, 13.76, 26.21], [1.61, 13.05, 27.09], [1.62, 11.01, 27.37], [0.01, 9.11, 41.15], [1.62, 7.55, 41.37], [1.62, 10.67, 38.95], [0.01, 9.11, 38.98], [0.0, 9.11, 36.66], [1.62, 10.67, 36.66], [1.62, 10.67, 34.35], [0.0, 9.11, 34.35], [0.0, 9.12, 32.05], [1.62, 10.66, 31.98], [1.62, 10.68, 29.47], [0.0, 9.14, 29.77], [0.01, 5.99, 41.15], [1.62, 4.43, 41.37], [1.62, 7.55, 38.95], [0.01, 5.99, 38.98], [0.0, 5.99, 36.66], [1.62, 7.55, 36.66], [1.62, 7.55, 34.35], [0.0, 5.99, 34.35], [0.01, 5.98, 32.08], [1.62, 7.56, 31.98], [1.62, 7.53, 29.73], [0.01, 5.99, 29.83], [0.01, 2.87, 41.15], [1.62, 1.31, 41.37], [1.62, 4.43, 38.95], [0.01, 2.86, 38.98], [0.0, 2.87, 36.66], [1.62, 4.43, 36.66], [1.62, 4.43, 34.35], [0.0, 2.87, 34.35], [0.0, 2.86, 32.04], [1.62, 4.42, 31.96], [1.62, 4.45, 29.57], [0.01, 2.85, 29.7], [0.01, 15.35, 41.15], [1.62, 13.79, 41.37], [1.62, 1.3, 38.95], [0.01, 15.35, 38.98], [0.0, 15.35, 36.66], [1.62, 1.31, 36.66], [1.62, 1.31, 34.35], [0.0, 15.35, 34.35], [0.01, 15.38, 32.09], [1.62, 1.31, 31.94], [1.62, 1.26, 29.56], [0.01, 15.34, 29.79], [0.01, 12.23, 41.15], [1.62, 10.67, 41.37], [1.62, 13.79, 38.95], [0.01, 12.23, 38.98], [0.0, 12.23, 36.66], [1.62, 13.79, 36.66], [1.62, 13.79, 34.35], [0.0, 12.23, 34.35], [0.01, 12.2, 32.07], [1.62, 13.78, 31.99], [1.62, 13.8, 29.83], [0.0, 12.19, 29.82]], "largest_force_eV_per_A": 0.051}, "notes_on_the_results": {"warnings": ["The Fermi level has reached r²SCAN's own conduction band, whose carriers hold it back, so the barriers are less sure. The edges are read just behind the relaxed atoms.", "A negative barrier's size isn't reliable, since the edges were corrected after the charge had settled, and the k-mesh misses the band's extremum. It means that there is little or no barrier, and that the other is about the gap."]}, "run_times": ["structure search with the learned potential PET-MAD and D3 (156 atoms): 221 s on 16 vCPUs (AMD EPYC).", "r²SCAN+rVV10 potentials and edges of a bulk crystal in our DFT code (4 atoms): 4 s on 16 vCPUs (AMD EPYC).", "HSE06 band edges of a bulk crystal in our DFT code (4 atoms): 13 s on 16 vCPUs (Intel Xeon).", "r²SCAN+rVV10 relaxation of a slab in our DFT code, 3 runs (60 to 156 atoms): 44 to 1,974 s each on 16 vCPUs (AMD EPYC, Intel Xeon).", "r²SCAN+rVV10 single point of a slab in our DFT code, 3 runs (60 to 156 atoms): 35 to 904 s each on 16 vCPUs (AMD EPYC, Intel Xeon)."]}